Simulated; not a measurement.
{"formula": "SrSb2O6", "space_group": "P6_3/mcm", "property": "phonon spectrum", "method": {"name": "harmonic phonons by finite displacements in r²SCAN", "program": "The DFT code for the forces and phonopy 4.13 for the interpolation, with our own scripts for the force constants and sums", "known_error": "In our tests of r²SCAN on insulators without moments, the highest optical frequency at Γ, without any longitudinal shift, was typically 1.3% from the measured one (91 crystals) and the entropy at 298 K 1.2% (62), with nine in ten within about 6 and 4%, but one soft polar mode was 30% too low."}, "notes": ["The force constants are from frozen waves at 4 distinct wavevectors, on a superlattice that is at least 10 Å across.", "The LO–TO splitting is from Born charges and ε∞ found by perturbation theory with r²SCAN.", "The optical frequencies at Γ are without the shift of the longitudinal modes.", "The sums over the modes are given whether or not the crystal survives to each temperature, and leave out anharmonicity and thermal expansion.", "An instability between the calculated wavevectors could be missed, as could a weak one to a uniform strain.", "The Debye temperature is that of a Debye spectrum with the same mean frequency, and can lie far from the usual one, which rests on the sound waves.", "The dispersion's lines are in the reciprocal axes of the conventional cell, and run from Γ up to the wave that doubles the primitive cell. A point with * is interpolated, which is least sure for the lowest branches, and can make a real mode imaginary. At ζ = 0 the longitudinal modes have their shift for that direction.", "The values leave out spin–orbit coupling.", "The remaining notes are on the crystal's structure and ground state.", "The gap in r²SCAN is typically 20 to 30% too narrow, by our tests."], "structure": {"cell": {"a": 5.279, "c": 10.892}, "sites": [["Sr", "2a", 0, 0, 0.25], ["Sb", "4d", "1/3", "2/3", 0], ["O", "12k", 0.3763, 0, 0.1016]], "relaxed_in": "r²SCAN", "starting_structure": "a guess, made by putting other elements into another crystal's structure, and relaxing or resizing it with learned potentials"}, "values": {"has_imaginary_modes": false, "highest_frequency_cm-1": 695, "optical_frequencies_at_gamma_cm-1": [53, 53, 100, 114, 114, 131, 131, 143, 150, 156, 183, 201, 201, 215, 215, 267, 274, 292, 302, 302, 306, 312, 312, 316, 316, 319, 319, 501, 501, 509, 509, 518, 518, 533, 533, 550, 550, 553, 553, 584, 603, 607, 661, 661, 661, 663, 663, 664, 665, 665, 688], "highest_longitudinal_frequency_at_gamma_cm-1": 695, "frequencies_at_zone_boundary_cm-1": {"A": [35, 35, 35, 35, 67, 67, 124, 124, 124, 124, 153, 153, 188, 188, 208, 208, 208, 208, 269, 269, 300, 300, 307, 307, 307, 307, 318, 318, 318, 318, 504, 504, 504, 504, 527, 527, 527, 527, 551, 551, 551, 551, 605, 605, 662, 662, 663, 663, 663, 663, 663, 663, 688, 688], "M": [61, 63, 82, 97, 104, 110, 114, 118, 131, 136, 143, 147, 198, 202, 208, 214, 220, 224, 242, 248, 254, 258, 268, 275, 275, 284, 340, 348, 368, 379, 503, 508, 513, 516, 541, 546, 548, 561, 573, 574, 583, 584, 597, 598, 625, 642, 643, 659, 664, 667, 670, 675, 678, 682], "L": [70, 70, 84, 84, 102, 102, 122, 122, 137, 137, 141, 141, 203, 203, 210, 210, 220, 220, 245, 245, 256, 256, 272, 272, 280, 280, 344, 344, 374, 374, 505, 505, 515, 515, 553, 553, 556, 556, 568, 568, 583, 583, 589, 589, 636, 636, 654, 654, 669, 669, 671, 671, 678, 678]}, "dispersion_cm-1": {"(ζ, 0, 0)": {"ζ = 0": [0, 0, 0, 53, 53, 100, 114, 114, 131, 143, 143, 150, 156, 183, 201, 201, 215, 215, 267, 274, 292, 302, 302, 306, 312, 316, 316, 319, 319, 362, 501, 501, 509, 509, 518, 518, 533, 548, 550, 550, 553, 584, 603, 607, 661, 661, 661, 663, 663, 663, 665, 665, 688, 695], "ζ = 1/4*": [44, 50, 67, 80, 108, 111, 115, 118, 125, 138, 140, 144, 157, 164, 200, 208, 218, 222, 259, 269, 270, 287, 288, 292, 294, 299, 329, 336, 351, 372, 501, 508, 511, 520, 533, 535, 542, 543, 554, 564, 575, 584, 600, 603, 638, 654, 655, 660, 664, 664, 668, 669, 682, 691], "ζ = 1/2": [61, 63, 82, 97, 104, 110, 114, 118, 131, 136, 143, 147, 198, 202, 208, 214, 220, 224, 242, 248, 254, 258, 268, 275, 275, 284, 340, 348, 368, 379, 503, 508, 513, 516, 541, 546, 548, 561, 573, 574, 583, 584, 597, 598, 625, 642, 643, 659, 664, 667, 670, 675, 678, 682]}, "(ζ, ζ, 0)": {"ζ = 0": [0, 0, 0, 53, 53, 100, 114, 114, 131, 143, 143, 150, 156, 183, 201, 201, 215, 215, 267, 274, 292, 302, 302, 306, 312, 316, 316, 319, 319, 362, 501, 501, 509, 509, 518, 518, 533, 548, 550, 550, 553, 584, 603, 607, 661, 661, 661, 663, 663, 663, 665, 665, 688, 695], "ζ = 1/3*": [88, 88, 104, 104, 107, 107, 124, 125, 131, 133, 133, 141, 192, 198, 198, 211, 211, 216, 234, 234, 256, 256, 291, 297, 297, 297, 306, 306, 379, 388, 487, 487, 543, 543, 546, 548, 553, 562, 562, 572, 572, 589, 589, 609, 635, 635, 649, 649, 658, 669, 669, 676, 676, 682], "ζ = 1/2": [61, 63, 82, 97, 104, 110, 114, 118, 131, 136, 143, 147, 198, 202, 208, 214, 220, 224, 242, 248, 254, 258, 268, 275, 275, 284, 340, 348, 368, 379, 503, 508, 513, 516, 541, 546, 548, 561, 573, 574, 583, 584, 597, 598, 625, 642, 643, 659, 664, 667, 670, 675, 678, 682]}, "(0, 0, ζ)": {"ζ = 0": [0, 0, 0, 53, 53, 100, 114, 114, 131, 131, 150, 156, 183, 189, 201, 201, 215, 215, 269, 274, 292, 302, 302, 306, 312, 312, 316, 316, 319, 319, 501, 501, 509, 509, 518, 518, 533, 533, 550, 550, 553, 553, 603, 607, 661, 661, 661, 663, 663, 663, 665, 665, 688, 688], "ζ = 1/4*": [18, 18, 35, 48, 48, 90, 117, 117, 129, 129, 151, 155, 185, 189, 203, 203, 213, 213, 269, 272, 295, 304, 304, 304, 311, 311, 316, 316, 319, 319, 502, 502, 507, 507, 521, 521, 531, 531, 550, 550, 552, 552, 604, 607, 661, 661, 661, 663, 663, 663, 665, 665, 688, 688], "ζ = 1/2": [35, 35, 35, 35, 67, 67, 124, 124, 124, 124, 153, 153, 188, 188, 208, 208, 208, 208, 269, 269, 300, 300, 307, 307, 307, 307, 318, 318, 318, 318, 504, 504, 504, 504, 527, 527, 527, 527, 551, 551, 551, 551, 605, 605, 662, 662, 663, 663, 663, 663, 663, 663, 688, 688]}}, "density_of_states": {"bin_width_cm-1": 40, "percent_of_modes": [0, 5, 8, 10, 3, 8, 8, 7, 3, 3, 0, 0, 5, 11, 8, 3, 15, 2]}, "mean_frequency_cm-1": 378, "mean_frequency_by_element_cm-1": {"Sr": 130, "Sb": 241, "O": 465}, "debye_temperature_of_the_mean_frequency_K": 725, "widest_gap_cm-1": 98, "branch_groups": [{"branches": 30, "range_cm-1": [0, 388], "kinetic_energy_percent": {"O": 45, "Sb": 35, "Sr": 20}}, {"branches": 24, "range_cm-1": [486, 695], "kinetic_energy_percent": {"O": 93}}], "zero_point_energy_meV_per_atom": 70.3, "vibrational_free_energy_meV_per_atom": {"50 K": 70, "100 K": 68, "200 K": 59, "298 K": 43, "600 K": -42, "1000 K": -209}, "vibrational_entropy_J_per_K_mol_atoms": {"50 K": 1.5, "100 K": 5.1, "200 K": 12.6, "298 K": 19.1, "600 K": 33.8, "1000 K": 45.9}, "isochoric_heat_capacity_J_per_K_mol_atoms": {"50 K": 3.1, "100 K": 7.6, "200 K": 14.3, "298 K": 18.4, "600 K": 22.9, "1000 K": 24.2}, "isochoric_specific_heat_at_298_K_J_per_g_K": 0.389, "mean_on_site_force_constant_N_per_m": {"Sr": 100, "Sb": 609, "O": 236}, "rms_displacement_along_one_axis_at_298_K_Å": {"Sr": 0.085, "Sb": 0.067, "O": 0.088}, "rms_displacement_along_one_axis_at_0_K_Å": {"Sr": 0.041, "Sb": 0.031, "O": 0.055}, "rms_displacement_by_axis_at_298_K_Å": {"Sr": {"c": 0.077, "perpendicular to c": 0.088}, "Sb": {"c": 0.077, "perpendicular to c": 0.062}, "O": {"c": 0.092, "perpendicular to c": 0.086}}}, "ground_state": {"method": "r²SCAN", "program": "dft", "energy_above_hull_meV_per_atom": 0, "magnetic_order": "none"}, "notes_on_the_results": {"notes": ["The zone's boundary is listed only where a wave doubles the cell. The softest mode there has 62% of its kinetic energy on Sb, 24% on O and 14% on Sr, and moves the atoms mostly perpendicular to c."]}, "run_times": {"this_property": ["r²SCAN single point (18 atoms, 144 k-points): 21 s on 4 vCPUs (Intel Xeon).", "r²SCAN single point, 27 runs: from 10 s (18 atoms, 144 k-points) to 71 s (36 atoms, 72 k-points) on 16 vCPUs, summing to 12 min.", "r²SCAN DFPT permittivity and Born charges with their ground state (18 atoms, 75 k-points, further k-points of its own for the field's response): 16 s on 16 vCPUs (AMD EPYC).", "phonopy, phonon spectrum and thermal properties from given force constants (18 atoms): 3 s on 4 vCPUs (AMD EPYC).", "phonopy, phonon density of states from given force constants (18 atoms): 2 s on 4 vCPUs (AMD EPYC).", "phonopy, phonon dispersion from given force constants (18 atoms): 1 s on 4 vCPUs (AMD EPYC).", "Together these used 3.4 vCPU-hours."]}}